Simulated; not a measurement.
{"film": "amorphous In–Ga oxide (In:Ga = 2:1)", "defect": "two H in an oxygen vacancy", "series": "Pairs of H in oxygen vacancies in amorphous In–Ga oxide (In:Ga = 2:1), from site to site", "method": "Plane-wave PAW DFT in our DFT code, at the one k-point (¼, ¼, ¼) and at the film's own fixed lattice. r²SCAN found the structures, with the middle of a smooth cutoff at 330 eV in the searches and then at 540 eV. HSE06, DD-PBE0 and HISS are single points at those structures, at 510 eV. DD-PBE0 has 1/ε∞ = 0.259 of exact exchange, by the film's calculated ε∞, and HISS is a double range-separated hybrid. An even number of electrons was relaxed without spin, and then tested for a lower magnetic state in r²SCAN, but in the hybrids only at saddles with a narrow gap. \"HSE06, relaxed\" is no single point, but has each structure converged again in HSE06. At each charge DFT relaxed starting structures about the site, and for a full shell that stayed there a learned potential proposed more. The lowest form at the site was taken, which needn't be the lowest in the cell. Where hops were searched, it then settled, step by step, into any lower minimum that it reaches with its electrons kept, either over less than 0.2 eV or, if that minimum is no hop away, by a way no higher than its lowest hop. Values are for the settled form unless they say otherwise. At charge 0 only forms with both H on metals were searched, and others may lie lower. At +2, which was searched less widely, the pair is H₂, or one H on metal with a hydroxyl near it. A hop moves an O or H by over 1.5 Å to another site, or changes what an H is bonded to. It keeps any trapped electrons at every minimum and saddle on its way, and in r²SCAN has a barrier back of at least 0.15 eV. Its barrier is r²SCAN's highest saddle over the start, with no zero-point energy or correction for images. Where it has several, those within 0.1 eV of that one were tested too, and some lower ones, as where its prefactor is large. Its rate adds the waiting time over any of them that lengthens the wait by a quarter or more in some method. An untested one may still be the slowest. A rate is along that one way, and counts no time in any minimum but the start. A hop's end may fall further. A single hop may be undone, so these aren't the activation energies of diffusion. Climbing-image nudged elastic bands (NEBs) ran towards the likeliest neighbouring minima. A saddle was sought at each hump, and any that converged was relaxed down both sides, until saddles, or NEBs with no hump, joined the two ends, or a few rounds had run. The lowest hops found are given, with each sort of end in turn. Rates are from harmonic transition-state theory with quantum modes and no thermal expansion, times Skodje and Truhlar's tunnelling factor for a parabolic barrier. A prefactor is one saddle's rate divided by exp(−barrier/kT), so it includes the zero-point energy, which the barrier leaves out. Every method's rate has r²SCAN's prefactor, in which any other mode within 15 cm⁻¹ of zero counts as 15. The modes are the whole cell's, at the lower cutoff. Structures and charges are r²SCAN's. In, Ga and Zn count as bonded to O within 2.65, 2.35 and 2.5 Å, and to H within 2.45, 2.2 and 2.25. A bond to O is broken or made if it passes that by 0.15 Å on both sides. Coordinates are in Å from the O, the vacant site, the H or the middle of two H.", "film's_making": "The film is modelled by 8 cubic, periodic and stoichiometric cells of 180 atoms, with no surface and no hydrogen of their own. A learned potential cooled each from a melt, at 10 K/ps from 1,900 to 700 K, at no pressure. r²SCAN relaxed the cells to zero pressure, though a cube keeps a shear stress of about 1 GPa, and aged them: it put a vacancy (neutral, and +2) or a proton at each O, or a hydride beside each metal atom, relaxed, undid that and relaxed again, and kept any form that was over 0.04 eV lower with no O–O or metal–metal bond. A wider search can still find lower ones. A sputtered or ALD film isn't made so, and its structure may differ.", "known_errors": "At 34 sites r²SCAN's search was repeated with twice the effort and another seed. Of their 50 lowest barriers, 37 stayed within 0.05 eV. The rest moved by a median of 24%, and three several-fold, mostly as the defect began in another form. At the full cutoff and with opposite finite differences, 12 hops' r²SCAN prefactors moved by 0.08 of a decade (root mean square; 20%), but the harmonic approximation itself wasn't tested. Converged again in cells eight times as large, in r²SCAN at the lower cutoff, 61 barriers moved by 0.10 eV (root mean square; 12% of their mean), and most where the defect rearranges the film widely. Nine more had saddles whose filled level lay over r²SCAN's conduction edge or within 0.3 eV of it, and at least four of those ionised. Even with their electrons kept at the defect, the nine fell by 25% on average (17% in HSE06 at those structures), and two by over 75%. At the same structures, 31 r²SCAN barriers differed in VASP by 0.05 eV (root mean square; 6%). Against the RPA at the same structures, 36 barriers of defects with H were on average 12% lower in r²SCAN, and 7 to 8% in HSE06 and DD-PBE0, while HISS's scattered by 12%. For 24 of bare vacancies, the root mean square difference was 5% in HSE06 and DD-PBE0, 10% in r²SCAN and 14% in HISS.", "lab_check": "We found no measured barrier or rate that is known to be this defect's, so these values are unchecked. Models of films' anneals and transistors' drift that were built on like calculations have missed their tests against measurements.", "cell": {"atoms": "In48 Ga24 O108", "side_Å": 13.25, "film's_density_g/cm³": 6.44}, "site": "cell 1, site 134 (In3Ga), an O that was chosen at random, apart from its cell's others", "charges": [{"charge": "0", "start": {"vacant_O_site_in_the_perfect_film": {"its_metals_(and_how_many_O_each_has)": "Ga at 1.90 Å (5 O), In at 2.14 Å (6 O), In at 2.20 Å (6 O), In at 2.43 Å (6 O)", "Bader_charge_e": -1.32, "electron's_potential_energy_over_the_mean_at_O_eV": 0.1}, "hydrogen_is": "two H on metals", "hydrogen": [{"nearest_O_Å": 2.459, "its_metals": "Ga at 1.62 Å (4 O), In at 2.17 Å (5 O)", "other_H_Å": 2.284, "Bader_charge_e": -0.47}, {"nearest_O_Å": 2.54, "its_metals": "In at 1.88 Å (5 O), In at 1.96 Å (5 O)", "other_H_Å": 2.284, "Bader_charge_e": -0.49}]}, "search": "31 relaxations at neighbouring places, 18 NEBs and 24 saddles", "ionising": "It can give electrons to the conduction band, as it becomes one H on metal and a hydroxyl. In r²SCAN the lowest such way found has its top 1.00 eV over the start. That is only an upper bound, and has no rate, since the band lies well over its true edge at this k-point. That way is lower than any hop that was found at this charge, so in r²SCAN it would probably ionise first.", "hops": [{"hop": "H moves among the metals", "saddles_on_the_way": 2, "H_moves_Å": [4.72, 0.36], "film's_change": {"furthest_move": "O by 0.97 Å", "move_over_0.5_Å": "2 O", "bonds_broken": "1 In–O"}, "saddle": {"its_unstable_mode_moves_most": "H", "hydrogen": [{"nearest_O_Å": 2.249, "its_metals": "In at 1.79 Å (4 O), In at 1.94 Å (5 O)", "other_H_Å": 3.452, "Bader_charge_e": -0.39}, {"nearest_O_Å": 2.603, "its_metals": "In at 1.94 Å (4 O), In at 1.95 Å (5 O)", "other_H_Å": 3.452, "Bader_charge_e": -0.5}], "atoms_within_3.5_Å_of_the_moving_H_xyz": "H 0.00 0.00 0.00; In -1.36 1.15 0.19; In 1.23 -1.10 1.02; O -0.03 -2.20 -0.47; O -0.22 1.00 2.11; O 0.46 1.47 -1.86; O 2.38 -0.56 -0.68; Ga 1.56 0.03 -2.19; O -2.62 -0.67 -0.37; Ga -1.84 -2.33 -0.33; H -2.91 1.26 1.35; Ga -1.07 1.53 -2.92; O -2.44 1.82 -1.66; O 2.86 0.14 1.95; O 2.41 2.50 0.24; O -1.00 3.28 0.60", "imaginary_wavenumber_cm⁻¹": 50}, "end": {"hydrogen_is": "two H on metals", "hydrogen": [{"nearest_O_Å": 2.174, "its_metals": "In at 1.72 Å (4 O)", "other_H_Å": 3.538, "Bader_charge_e": -0.38}, {"nearest_O_Å": 2.551, "its_metals": "In at 1.85 Å (4 O), In at 2.02 Å (5 O)", "other_H_Å": 3.538, "Bader_charge_e": -0.49}]}, "end_over_the_start_eV": {"r²SCAN": 0.74, "HSE06": 0.6, "DD-PBE0": 0.6, "HISS": 0.54, "HSE06, relaxed": 0.69}, "barrier_eV": {"r²SCAN": 1.09, "HSE06": 1.05, "DD-PBE0": 1.06, "HISS": 1.1, "HSE06, relaxed": 1.13}, "barrier's_range_across_methods": {"eV": 0.08, "percent_of_their_mean": 7}, "repeats": [{"method": "Exact exchange with RPA correlation in our DFT code, on r²SCAN's orbitals, with a screening cutoff of 200 eV and at the same k-point and structures. The program warns of so coarse a mesh, but in one InGaZnO₄ cell a 2×2×2 one moved a level and two barriers by under 0.01 eV (about 1% of a barrier).", "barrier_eV": 1.11}], "zero-point_change_eV": -0.01, "rates": {"100 °C": {"prefactor_THz": 1.6, "log10_of_the_rate_per_second": {"r²SCAN": -2.5, "HSE06": -2.0, "DD-PBE0": -2.1, "HISS": -2.7, "HSE06, relaxed": -3.0}, "range_in_decades": 1.0, "H's_rate_over_D's": 1.2}, "250 °C": {"prefactor_THz": 1.5, "log10_of_the_rate_per_second": {"r²SCAN": 1.7, "HSE06": 2.1, "DD-PBE0": 2.0, "HISS": 1.5, "HSE06, relaxed": 1.3}, "range_in_decades": 0.7, "H's_rate_over_D's": 1.1}, "400 °C": {"prefactor_THz": 1.4, "log10_of_the_rate_per_second": {"r²SCAN": 4.0, "HSE06": 4.3, "DD-PBE0": 4.3, "HISS": 3.9, "HSE06, relaxed": 3.7}, "range_in_decades": 0.6, "H's_rate_over_D's": 1.1}}}, {"hop": "H moves among the metals", "saddles_on_the_way": 1, "H_moves_Å": [1.98, 3.55], "film's_change": {"furthest_move": "O by 0.66 Å", "move_over_0.5_Å": "1 O", "bonds_broken": "1 Ga–O"}, "saddle": {"its_unstable_mode_moves_most": "H", "hydrogen": [{"nearest_O_Å": 2.451, "its_metals": "In at 1.86 Å (5 O), In at 1.99 Å (5 O)", "other_H_Å": 2.133, "Bader_charge_e": -0.47}, {"nearest_O_Å": 2.253, "its_metals": "Ga at 1.62 Å (4 O), In at 2.35 Å (5 O)", "other_H_Å": 2.133, "Bader_charge_e": -0.48}], "atoms_within_3.5_Å_of_the_moving_H_xyz": "H 0.00 0.00 0.00; Ga -1.43 0.75 -0.10; H -0.02 -2.08 0.45; O 2.15 0.42 -0.53; O -1.15 0.87 1.85; In 1.39 -1.66 -0.89; O -0.58 1.75 -1.64; O -2.17 -0.63 -1.23; In 2.12 0.46 1.56; Ga 1.24 1.93 -1.39; Ga -1.02 -0.88 2.43; O 0.90 -0.95 2.46; O 0.40 -0.99 -2.70; In -1.62 -2.59 -0.34; O -2.44 -1.83 1.56; In -1.33 0.27 -3.15", "imaginary_wavenumber_cm⁻¹": 106}, "end": {"hydrogen_is": "two H on metals", "hydrogen": [{"nearest_O_Å": 2.466, "its_metals": "In at 1.89 Å (5 O), In at 2.03 Å (5 O)", "other_H_Å": 3.722, "Bader_charge_e": -0.5}, {"nearest_O_Å": 2.359, "its_metals": "Ga at 1.58 Å (3 O), In at 2.03 Å (4 O)", "other_H_Å": 3.722, "Bader_charge_e": -0.44}]}, "end_over_the_start_eV": {"r²SCAN": 0.14, "HSE06": 0.13, "DD-PBE0": 0.12, "HISS": 0.08, "HSE06, relaxed": 0.21}, "barrier_eV": {"r²SCAN": 1.12, "HSE06": 1.13, "DD-PBE0": 1.13, "HISS": 1.21, "HSE06, relaxed": 1.2}, "barrier's_range_across_methods": {"eV": 0.09, "percent_of_their_mean": 8}, "zero-point_change_eV": -0.02, "rates": {"100 °C": {"prefactor_THz": 2.5, "log10_of_the_rate_per_second": {"r²SCAN": -2.8, "HSE06": -2.8, "DD-PBE0": -2.9, "HISS": -4.0, "HSE06, relaxed": -3.8}, "range_in_decades": 1.2, "H's_rate_over_D's": 1.1}, "250 °C": {"prefactor_THz": 2.3, "log10_of_the_rate_per_second": {"r²SCAN": 1.5, "HSE06": 1.5, "DD-PBE0": 1.4, "HISS": 0.7, "HSE06, relaxed": 0.8}, "range_in_decades": 0.9, "H's_rate_over_D's": 1.1}, "400 °C": {"prefactor_THz": 2.2, "log10_of_the_rate_per_second": {"r²SCAN": 3.9, "HSE06": 3.9, "DD-PBE0": 3.9, "HISS": 3.3, "HSE06, relaxed": 3.4}, "range_in_decades": 0.7, "H's_rate_over_D's": 1.1}}}, {"hop": "H moves among the metals", "saddles_on_the_way": 3, "H_moves_Å": [4.1, 0.37], "film's_change": {"furthest_move": "O by 0.93 Å", "move_over_0.5_Å": "3 O", "bonds_broken": "2 In–O and 1 Ga–O", "bonds_made": "2 In–O and 1 Ga–O"}, "saddle": {"its_unstable_mode_moves_most": "H", "hydrogen": [{"nearest_O_Å": 2.104, "its_metals": "In at 1.72 Å (4 O), In at 2.21 Å (5 O)", "other_H_Å": 4.368, "Bader_charge_e": -0.35}, {"nearest_O_Å": 2.541, "its_metals": "In at 1.95 Å (5 O), In at 2.01 Å (5 O)", "other_H_Å": 4.368, "Bader_charge_e": -0.51}], "atoms_within_3.5_Å_of_the_moving_H_xyz": "H 0.00 0.00 0.00; In -0.62 1.60 0.15; O 1.54 -1.19 -0.81; O -1.59 -1.36 0.28; In 1.78 -0.39 1.25; O 1.36 1.78 1.03; In -0.20 -2.49 -0.90; O 0.12 1.95 -1.91; Ga -1.71 -0.67 2.04; O 0.04 -0.85 2.69; In 1.52 0.35 -2.36; O -2.16 1.03 1.53; Ga -3.05 -1.29 -0.83", "imaginary_wavenumber_cm⁻¹": 157}, "end": {"hydrogen_is": "two H on metals", "hydrogen": [{"nearest_O_Å": 2.207, "its_metals": "In at 1.80 Å (5 O), Ga at 1.94 Å (4 O), In at 2.16 Å (5 O)", "other_H_Å": 5.452, "Bader_charge_e": -0.45}, {"nearest_O_Å": 2.491, "its_metals": "In at 1.91 Å (5 O), In at 1.95 Å (5 O)", "other_H_Å": 5.452, "Bader_charge_e": -0.49}]}, "end_over_the_start_eV": {"r²SCAN": 0.7, "HSE06": 0.59, "DD-PBE0": 0.6, "HISS": 0.61}, "barrier_eV": {"r²SCAN": 1.21, "HSE06": 1.2, "DD-PBE0": 1.22, "HISS": 1.36, "HSE06, relaxed": 1.28}, "barrier's_range_across_methods": {"eV": 0.16, "percent_of_their_mean": 13}, "zero-point_change_eV": -0.04, "rates": {"100 °C": {"prefactor_THz": 7.3, "log10_of_the_rate_per_second": {"r²SCAN": -3.5, "HSE06": -3.4, "DD-PBE0": -3.6, "HISS": -5.6, "HSE06, relaxed": -4.4}, "range_in_decades": 2.2, "H's_rate_over_D's": 1.4}, "250 °C": {"prefactor_THz": 5.9, "log10_of_the_rate_per_second": {"r²SCAN": 1.1, "HSE06": 1.2, "DD-PBE0": 1.1, "HISS": -0.4, "HSE06, relaxed": 0.4}, "range_in_decades": 1.5, "H's_rate_over_D's": 1.2}, "400 °C": {"prefactor_THz": 5.4, "log10_of_the_rate_per_second": {"r²SCAN": 3.6, "HSE06": 3.7, "DD-PBE0": 3.6, "HISS": 2.5, "HSE06, relaxed": 3.2}, "range_in_decades": 1.2, "H's_rate_over_D's": 1.2}}, "notes": ["At the end, relaxing in HSE06 led to another structure, with a move of 0.8 Å, so that has no value."]}]}], "note_on_the_runs": "A run of rough relaxations has up to four, with the time of all and the steps of the longest.", "run_times": ["rough r²SCAN relaxations of a search, in our DFT code, 8 runs (181 atoms): 361 to 789 s each on 8 vCPUs (AMD EPYC).", "rough r²SCAN bands, with their saddles and descents, in our DFT code, 18 runs (181 atoms): 320 to 3,927 s each on 8 vCPUs (AMD EPYC, Intel Xeon).", "r²SCAN saddle search and single point, in our DFT code, 4 runs (181 atoms): 201 to 744 s each on 8 vCPUs (AMD EPYC).", "single points in HSE06, DD-PBE0, HISS, with the search for lower states, in our DFT code, 6 runs (181 atoms): 38 to 51 s each on one H200.", "HSE06 saddle search and single point, in our DFT code, 3 runs (181 atoms): 29 to 41 s each on one H200.", "r²SCAN relaxation and single point, in our DFT code, 3 runs (181 atoms): 164 to 307 s each on 8 vCPUs (AMD EPYC).", "HSE06 relaxation and single point, in our DFT code, 3 runs (181 atoms): 21 to 24 s each on one H200.", "the whole cell's rough r²SCAN force constants, by finite differences, in our DFT code, 4 runs (181 atoms): 196 to 225 s each on one H200.", "single point with r²SCAN, then the RPA, in our DFT code, 2 runs (181 atoms): 100 to 103 s each on one H200."]}